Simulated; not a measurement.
{"subject": "Segregation of Ar to the Σ11 (332)[1-10] symmetric tilt boundary of Mo (bcc)", "series": ["Guests at the Σ11 (332)[1-10] symmetric tilt boundary of Mo (bcc), in which the guest changes", "Ar at the grain boundaries of Mo (bcc), in which the boundary changes", "Ar at the Σ11 (332)[1-10] symmetric tilt boundary of bcc metals, in which the host changes"], "method": "Plane-wave PAW r²SCAN, at a cutoff of 450 eV, with no spin–orbit coupling, zero-point energy or entropy. The periodic cell has 152 sites and one guest for every 0.93 nm² of the boundary, 10.3 Å from its images. Its size is fixed, and its second boundary, whose atoms are held, is 13.0 Å away. The learned potential PET-MAD proposed forms at the boundary from 66 starts. r²SCAN relaxed 7 of those forms, mostly the likeliest to be lowest. The perfect crystal, in a cell of 128 sites, was searched likewise. The starts had the guest both on sites and in holes, and an atom that it replaces goes to the perfect crystal. A guest beside a vacancy wasn't tried, and a large one may lie lower there. Relaxations ran to 0.015 eV/Å, looser than the program's default, on 4 k-points with a Gaussian smearing of 0.25 eV. Each energy is a single point on 24 k-points, at a smearing of 0.15 eV, with a search for lower electronic states, extrapolated to no smearing. In those the program solves a few k-points and interpolates to the rest, which isn't its default, and the search's trials take a coarser mesh. The other cells' meshes are about as dense. The other methods are such single points on r²SCAN's lowest structures, scaled to their own volume of Mo: PBEsol (330 eV, lengths × 0.9932) and RPBE (330 eV, lengths × 1.008). Neighbours are an element's atoms up to 1.25 times as far as its nearest. A segregation energy is a form's energy less that of the guest's lowest form in the perfect crystal, so a negative one means that the boundary binds it. Whether the guest would dissolve or precipitate isn't tested.", "known_errors": "In our tests on 14 cases in metals, twice the area moved the lowest segregation energy by 0.04 eV on average (6% of the mean size, and at most 0.20 eV), and the change in the work of separation by 0.05 eV on average (5% of the mean size, and at most 0.39 eV). Harder searches on other potentials found a form over 0.05 eV lower, in the bulk or at the boundary, in none of 40 random cases, and on the faces in 1 of 40.", "lab_check": "This sort missed its lab check, of segregation energies in metals. Differences between guests' enthalpies in one metal were off by 0.43 eV, or 139% of their measured size. The median of three of our higher-energy boundaries stood for a polycrystal. Ours is the lowest site's energy at 0 K, while a measurement is made hot, and averages over many sites.", "clean_boundary": {"method": "r²SCAN", "crystal": "bcc", "sigma": 11, "disorientation_deg": 50.48, "energy_J_m2": 1.934, "excess_volume_A": 0.22, "work_of_separation_J_m2": 4.58, "roomiest_hole_radius_A": 2.0, "roomiest_hole_radius_in_the_bulk_A": 1.76, "repeat_in_coincidence_cells": 1, "found_by": "A search of 5,443 trials on interatomic potentials, ranked by the learned PET-MAD, varied the grains' slide, the boundary's number of atoms and its repeat, at the crystal's composition. r²SCAN relaxed the lowest candidates, and this is the lowest of those that ended soundly, or the simplest that ties with it. Another form lies within 3% of its energy."}, "in_the_perfect_crystal": [{"form": "in place of Mo", "r²SCAN": {"site_without_the_guest": {"neighbours": "14 Mo at a mean 2.91 Å", "Voronoi_volume_A3": 15.6}, "guest_to_neighbours_A": {"Mo": [2.77, 2.77, 2.77, 2.77, 2.78, 2.78, 2.78, 2.78, 3.2, 3.2, 3.2, 3.2, 3.2, 3.2]}, "guest_Voronoi_volume_A3": 16.4, "largest_move_of_the_host_A": 0.05, "guest_Bader_charge_e": -0.3}}], "at_the_boundary": [{"form": "in place of Mo, 1.0 Å from the plane (the roomiest site)", "such_places_per_nm2": 8.59, "r²SCAN": {"site_without_the_guest": {"neighbours": "13 Mo at a mean 2.99 Å", "Voronoi_volume_A3": 17.8}, "guest_off_that_site_A": 0.32, "guest_to_neighbours_A": {"Mo": [2.57, 2.57, 2.95, 2.95, 3.02, 3.03, 3.05, 3.14, 3.17]}, "guest_Voronoi_volume_A3": 19.0, "largest_move_of_the_host_A": 0.22, "guest_Bader_charge_e": -0.23, "segregation_energy_eV": -1.92}}, {"form": "in place of Mo, 2.0 Å from the plane", "such_places_per_nm2": 8.59, "r²SCAN": {"site_without_the_guest": {"neighbours": "13 Mo at a mean 2.91 Å", "Voronoi_volume_A3": 16.5}, "guest_off_that_site_A": 0.63, "guest_to_neighbours_A": {"Mo": [2.58, 2.59, 2.81, 2.91, 2.92, 3.14, 3.14, 3.16, 3.17]}, "guest_Voronoi_volume_A3": 19.0, "largest_move_of_the_host_A": 0.74, "guest_Bader_charge_e": -0.24, "segregation_energy_eV": -1.55}}, {"form": "in place of Mo, 0.5 Å from the plane", "such_places_per_nm2": 8.59, "r²SCAN": {"site_without_the_guest": {"neighbours": "12 Mo at a mean 2.84 Å", "Voronoi_volume_A3": 15.6}, "guest_off_that_site_A": 0.86, "guest_to_neighbours_A": {"Mo": [2.51, 2.54, 2.54, 2.68, 2.78, 2.94, 2.96, 3.09]}, "guest_Voronoi_volume_A3": 17.6, "largest_move_of_the_host_A": 0.42, "guest_Bader_charge_e": -0.3, "segregation_energy_eV": -1.16}}, {"form": "in place of Mo, 1.7 Å from the plane", "such_places_per_nm2": 8.59, "r²SCAN": {"site_without_the_guest": {"neighbours": "12 Mo at a mean 2.83 Å", "Voronoi_volume_A3": 15.5}, "guest_off_that_site_A": 0.78, "guest_to_neighbours_A": {"Mo": [2.45, 2.5, 2.64, 2.78, 2.81, 2.82, 3.01]}, "guest_Voronoi_volume_A3": 17.8, "largest_move_of_the_host_A": 0.81, "guest_Bader_charge_e": -0.29, "segregation_energy_eV": -1.08}}, {"form": "in place of Mo, 3.1 Å from the plane", "such_places_per_nm2": 8.59, "r²SCAN": {"site_without_the_guest": {"neighbours": "14 Mo at a mean 2.91 Å", "Voronoi_volume_A3": 15.8}, "guest_off_that_site_A": 0.67, "guest_to_neighbours_A": {"Mo": [2.59, 2.68, 2.7, 2.81, 2.83, 2.99, 3.05, 3.07, 3.07, 3.12]}, "guest_Voronoi_volume_A3": 18.1, "largest_move_of_the_host_A": 0.85, "guest_Bader_charge_e": -0.26, "segregation_energy_eV": -0.86}}, {"form": "interstitial, 0.6 Å from the plane", "such_places_per_nm2": 8.59, "r²SCAN": {"nearest_site_of_the_clean_cell_A": 1.26, "guest_to_neighbours_A": {"Mo": [2.42, 2.43, 2.45, 2.48, 2.49]}, "guest_Voronoi_volume_A3": 16.7, "largest_move_of_the_host_A": 1.25, "guest_Bader_charge_e": -0.32, "segregation_energy_eV": -0.8}}, {"form": "in place of Mo, 3.1 Å from the plane (the tightest site)", "such_places_per_nm2": 8.59, "r²SCAN": {"site_without_the_guest": {"neighbours": "12 Mo at a mean 2.85 Å", "Voronoi_volume_A3": 15.3}, "guest_to_neighbours_A": {"Mo": [2.38, 2.39, 2.76, 2.8, 2.92, 2.95, 2.96]}, "guest_Voronoi_volume_A3": 16.6, "largest_move_of_the_host_A": 0.65, "guest_Bader_charge_e": -0.31, "segregation_energy_eV": -0.6}}], "lowest_form": {"segregation_energy_eV": {"r²SCAN": -1.92, "PBEsol": -1.51, "RPBE": -1.67}, "agreement": "The methods agree on the sign. In r²SCAN, PBEsol and RPBE the boundary binds the guest. They span 0.41 eV, or 21% of the largest."}, "cohesion": {"method": "The cell is parted at the weakest cut that was found for the clean boundary (others may be as weak) by 13 Å of vacuum, with a dipole correction, and relaxed. The change in the work of separation is the guest's energy on the faces less that in its lowest form at the boundary (Rice and Wang's measure), so a positive one strengthens it and a negative one embrittles it. This is ideal brittle parting, with no plasticity, and it matters only as far as the guest gathers there. r²SCAN relaxed 6 of the potential's forms on the faces. Some places that would also draw an added Mo atom out of the perfect crystal aren't counted for an added guest.", "lab_check": "This sort passed its lab check, of the sign of a guest's effect on cohesion in metals. Most of those measurements are loose, and the size of the change is unchecked.", "with_the_guest_in_its_lowest_form_on_or_just_under_either_face": {"form": "2.9 Å beyond the outermost plane of a face, with one Mo site left empty 3.2 Å away", "r²SCAN": {"site_without_the_guest": {"neighbours": "7 Mo at a mean 2.78 Å"}, "guest_off_that_site_A": 3.16, "guest_to_neighbours_A": {"Mo": [3.68, 4.4]}, "largest_move_of_the_host_A": 0.13, "guest_Bader_charge_e": -0.03, "change_in_work_function_eV": -0.05, "segregation_energy_eV": -8.41}, "change_in_work_of_separation_eV_per_guest": {"r²SCAN": -6.49, "PBEsol": -6.2, "RPBE": -6.62}, "at_this_coverage": {"r²SCAN": {"J_m2": -1.12, "percent_of_the_clean_work": -24.4}}, "agreement": "The methods agree on the sign. In r²SCAN, PBEsol and RPBE it lowers the work of separation of the boundary. They span 0.42 eV, or 6% of the largest."}, "with_the_guest_left_where_that_cut_finds_it": {"form": "2.7 Å beyond the outermost plane of a face, with one Mo site left empty 3.4 Å away", "r²SCAN": {"site_without_the_guest": {"neighbours": "9 Mo at a mean 2.80 Å"}, "guest_off_that_site_A": 3.35, "guest_to_neighbours_A": {"Mo": [3.2]}, "largest_move_of_the_host_A": 0.14, "guest_Bader_charge_e": -0.03, "change_in_work_function_eV": -0.28, "segregation_energy_eV": -7.38}, "change_in_work_of_separation_eV_per_guest": {"r²SCAN": -5.46, "PBEsol": -5.15, "RPBE": -5.64}, "at_this_coverage": {"r²SCAN": {"J_m2": -0.94, "percent_of_the_clean_work": -20.5}}, "agreement": "The methods agree on the sign. In r²SCAN, PBEsol and RPBE it lowers the work of this parting, which isn't the easiest. They span 0.49 eV, or 9% of the largest."}}, "structure": {"about": "The lowest form at the boundary, relaxed in r²SCAN, in Å, from the guest outwards. The boundary is normal to z.", "cell": [[8.912, 5.225, 0.0], [-8.912, 5.225, 0.0], [0.0, 0.0, 25.967]], "atoms": "Ar 0.00 0.00 0.00; Mo -2.19 -1.35 -0.02; Mo 2.19 -1.35 -0.03; Mo 2.29 1.31 1.31; Mo -2.29 1.31 1.31; Mo -2.29 1.48 -1.31; Mo 2.29 1.48 -1.31; Mo 0.00 -2.38 -1.91; Mo 0.00 -2.64 1.71; Mo 0.00 0.34 3.15; Mo 0.00 0.54 -3.20; Mo 0.00 2.79 1.78; Mo 0.00 2.91 -1.88; Mo -2.24 -0.88 -2.56; Mo 2.24 -0.88 -2.57; Mo 2.23 -1.08 2.53; Mo -2.24 -1.08 2.53; Mo 2.14 3.81 -0.01; Mo -2.14 3.81 -0.01; Mo -4.47 -0.08 -0.24; Mo 4.47 -0.07 -0.25; Mo 2.22 -3.75 -1.25; Mo -2.22 -3.75 -1.25; Mo 2.24 1.79 3.82; Mo -2.24 1.79 3.82; Mo 0.00 -1.85 -4.53; Mo -2.24 1.97 -3.88; Mo 2.25 1.96 -3.88; Mo 0.00 -2.04 4.45; Mo 0.00 -5.15 -0.32; Mo -4.47 -2.35 -1.77; Mo 4.47 -2.35 -1.77; Mo 4.48 -2.51 1.65; Mo -4.48 -2.50 1.65; Mo 4.45 0.34 3.13; Mo -4.46 0.34 3.13; Mo 0.00 3.20 4.45; Mo -4.48 0.51 -3.16; Mo 4.48 0.51 -3.16; Mo 2.25 -3.27 -3.87; Mo -2.25 -3.27 -3.87; Mo 2.24 -3.44 3.81; Mo -2.25 -3.44 3.81; Mo 2.23 -0.60 5.16; Mo 0.00 3.39 -4.52; Mo -2.24 -0.60 5.16; Mo 0.00 -4.68 -3.17; Mo -2.24 -0.41 -5.20; Mo 2.24 -0.41 -5.20; Mo 0.00 -4.85 3.09; Mo 0.00 0.82 5.78; Mo 0.00 1.02 -5.85; Mo -4.46 -1.85 -4.51; Mo 4.46 -1.85 -4.51; Mo 4.46 -2.03 4.45; Mo -4.46 -2.03 4.45; Mo 6.64 1.28 1.28; Mo -6.64 1.29 1.28; Mo -6.69 -0.87 -2.52; Mo 6.66 -1.05 2.51; Mo 6.69 -0.87 -2.52; Mo -6.67 -1.05 2.51; Mo 2.23 2.25 6.48; Mo 0.00 -4.20 -5.86; Mo -2.23 2.25 6.48; Mo 0.00 -4.40 5.80; Mo 0.00 -1.56 7.15; Mo 2.23 2.45 -6.53; Mo -2.23 2.45 -6.54; Mo 0.00 -1.35 -7.21; Mo 4.45 0.82 5.81; Mo -4.46 0.82 5.81; Mo 4.46 1.01 -5.87; Mo -4.46 1.02 -5.87; Mo 2.23 -2.78 -6.53; Mo -2.24 -2.78 -6.54; Mo 2.23 -2.98 6.48; Mo -2.23 -2.98 6.48; Mo 0.00 3.67 7.15; Mo 2.22 -0.13 7.82; Mo -2.23 -0.13 7.82; Mo 2.22 0.08 -7.86; Mo -2.23 0.08 -7.86; Mo 0.00 3.87 -7.22; Mo 6.69 -0.60 5.15; Mo -6.69 -0.60 5.15; Mo 6.69 -0.41 -5.19; Mo -6.69 -0.41 -5.19; Mo 4.45 -1.56 7.15; Mo -4.46 -1.56 7.15; Mo 4.46 -1.35 -7.21; Mo -4.46 -1.35 -7.21; Mo 0.00 1.29 8.50; Mo 0.00 1.51 -8.57; Mo 0.00 -3.71 -8.57; Mo 0.00 -3.93 8.49; Mo 4.45 1.29 8.50; Mo -4.46 1.29 8.50; Mo 2.22 -2.51 9.14; Mo 2.23 -2.30 -9.20; Mo -2.23 -2.51 9.14; Mo -2.23 -2.30 -9.20; Mo 4.45 1.51 -8.57; Mo -4.46 1.51 -8.57; Mo 2.22 2.71 9.14; Mo -2.23 2.71 9.14; Mo 2.23 2.92 -9.20; Mo -2.23 2.92 -9.20; Mo 0.00 -1.08 9.85; Mo 0.00 -0.86 -9.90; Mo 6.68 -0.13 7.82; Mo -6.69 -0.13 7.82; Mo 6.68 0.08 -7.86; Mo -6.69 0.08 -7.86; Mo 0.00 4.14 9.85; Mo 2.22 0.32 10.48; Mo -2.23 0.32 10.48; Mo 2.22 0.58 -10.47; Mo -2.23 0.58 -10.47; Mo 0.00 4.37 -9.90; Mo 4.45 -1.08 9.85; Mo -4.46 -1.08 9.85; Mo 4.45 -0.86 -9.89; Mo -4.46 -0.86 -9.89; Mo 0.00 1.77 11.17; Mo 0.00 2.03 -11.38; Mo 0.00 -3.46 11.18; Mo 0.00 -3.20 -11.38; Mo 2.22 -1.78 -11.69; Mo -2.23 -1.78 -11.69; Mo 2.22 -2.03 11.76; Mo -2.23 -2.03 11.76; Mo 4.45 1.77 11.18; Mo -4.46 1.77 11.18; Mo 2.22 3.19 11.76; Mo -2.23 3.19 11.76; Mo 2.22 3.44 -11.69; Mo -2.23 3.44 -11.69; Mo 4.45 2.03 -11.38; Mo -4.46 2.03 -11.38; Mo 6.68 0.32 10.48; Mo 6.68 0.58 -10.47; Mo -6.69 0.32 10.48; Mo -6.69 0.58 -10.47; Mo 0.00 -0.58 12.66; Mo 2.22 0.83 12.97; Mo -2.23 0.83 12.97; Mo 4.45 -0.58 12.66; Mo -4.46 -0.58 12.66; Mo 0.00 4.64 12.66; Mo 6.68 0.83 12.97; Mo -6.69 0.83 12.97"}, "run_times": ["relaxations with the learned potential PET-MAD, which propose the guest's sites, 3 runs (128 to 152 atoms): 139 to 315 s each on 16 vCPUs (AMD EPYC).", "r²SCAN relaxation, 18 runs (128 to 153 atoms): 177 to 1,931 s each on 8 vCPUs (AMD EPYC, AMD EPYC 9755, Intel Xeon).", "r²SCAN single point, with a search for lower electronic states, in the DFT code, 2 runs (128 to 152 atoms): 340 to 1,422 s each on 16 vCPUs (AMD EPYC).", "r²SCAN single point, with a search for lower electronic states, in the DFT code, 11 runs (128 to 153 atoms): 34 to 90 s each on one H100.", "PBEsol stresses of the perfect crystal, for its lattice, in the DFT code (1 atoms): 5 s on 16 vCPUs (AMD EPYC).", "PBEsol single point, with a search for lower electronic states, in the DFT code (128 atoms): 483 s on 16 vCPUs (Intel Xeon Platinum 8488C).", "PBEsol single point, with a search for lower electronic states, in the DFT code, 3 runs (128 to 152 atoms): 20 to 26 s each on one H200.", "RPBE stresses of the perfect crystal, for its lattice, in the DFT code (1 atoms): 4 s on 16 vCPUs (AMD EPYC).", "RPBE single point, with a search for lower electronic states, in the DFT code (128 atoms): 163 s on 16 vCPUs (AMD EPYC).", "RPBE single point, with a search for lower electronic states, in the DFT code, 4 runs (128 to 152 atoms): 17 to 43 s each on one H100.", "PBEsol single point, with a search for lower electronic states, in the DFT code, 3 runs (152 atoms): 27 to 35 s each on one H100.", "RPBE single point, with a search for lower electronic states, in the DFT code, 2 runs (152 atoms): 24 to 28 s each on one H200.", "r²SCAN relaxation (152 atoms): 21 s on one H200.", "r²SCAN relaxation, 8 runs (152 atoms): 31 to 66 s each on one H100.", "r²SCAN single point, with a search for lower electronic states, in the DFT code (152 atoms): 59 s on one H200."]}